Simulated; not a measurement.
{"formula": "Ni15In4Si", "space_group": "P4/mmm", "property": "magnetic ground state among collinear orders", "method": {"name": "r²SCAN", "program": "dft", "known_error": "On metals of V to Ni other than oxides and halides in our tests, it told rightly whether a magnet has a net moment or is an antiferromagnet in 82 of 96, made strong magnets' net moments 14% too large on average, and gave moments to 13 of 22 that have no magnetic order. Its competing phases and elements may have used any of our builds. Put on one zero, their energies agreed within 0.13 meV per atom in nine of ten, but about one magnetic run in fifty ended in another state."}, "notes": ["The moments are spins alone, and a site's is that within a sphere whose radius is about 0.4 of its atom's shortest bond.", "A label such as Ni1 counts that element's sites, in the structure's order.", "Moments that are too large can reverse the polarisation's sign, as they do in iron.", "In our tests r²SCAN made most magnetic metals' net moments too large, a few by over half. A weak moment can be several times too large, and even a large one may not be real."], "caution": "Some of these results are doubtful; see the notes after them.", "structure": {"cell": {"a": 3.666, "c": 18.147}, "sites": [["Ni", "1a", 0, 0, 0], ["Ni", "2e", 0, 0.5, 0.5], ["Ni", "2g", 0, 0, 0.1904], ["Ni", "2g", 0, 0, 0.3969], ["Ni", "4i", 0, 0.5, 0.0858], ["Ni", "4i", 0, 0.5, 0.2942], ["In", "2h", 0.5, 0.5, 0.1912], ["In", "2h", 0.5, 0.5, 0.3969], ["Si", "1c", 0.5, 0.5, 0]], "relaxed_in": "r²SCAN", "starting_structure": "a guess, made by putting other elements into a known structure and scaling its cell"}, "values": {"magnetic_order": "ferromagnetic", "kind_of_order_is_decided_in_this_method": false, "net_moment_μB_per_formula_unit": 3.84, "magnetisation_T": 0.18, "site_moments_μB": {"Ni1": 0.34, "Ni2": 0.39, "Ni3": 0.25, "Ni4": 0.38, "Ni5": 0.19, "Ni6": 0.36}, "spin_polarisation_at_fermi_level_percent": -67, "list_of_orders": [{"order": "parallel spins", "energy_meV_per_magnetic_atom": 0}, {"order": "spins opposed in none of the Ni2–Ni4 pairs at 2.62 Å and all of the Ni5–Ni6 pairs at 3.78 Å (0.2 to 0.5 μB on only 87% of the Ni)", "energy_meV_per_magnetic_atom": 1.2}, {"order": "spins opposed in half of the Ni2–Ni4 pairs at 2.62 Å, half of the Ni1–Ni3 pairs at 3.46 Å and none of the Ni5–Ni6 pairs at 3.78 Å (0.2 to 0.4 μB on only 87% of the Ni)", "energy_meV_per_magnetic_atom": 4.8}]}, "ground_state": {"method": "r²SCAN", "program": "dft", "energy_above_hull_meV_per_atom": 62}, "notes_on_the_results": {"notes": ["By their coarse meshes of k-points, the list's energies can be several meV off.", "The polarisation is averaged over about 0.1 eV, and is negative since it favours the minority spin.", "The magnetic order is undecided, since the lowest states are too close to rank with confidence. One of them has a net moment of 1.7 μB per formula unit, and the values are for another. DFT often gives a metal weak moments that the real one lacks, so this one's may not be real.", "This is the lowest state found from 83 collinear starts. The list's distances and energies, per Ni, are from rougher runs with fewer k-points, on the structure relaxed from parallel spins. With the full k-points, and relaxed only where that promised a gain, the best other state lies 1.9 meV per Ni higher. The list leaves out further states, from +5.1 up."]}}